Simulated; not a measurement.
{"series": "Wet etching by HF₂⁻, with 3 further water molecules: SiF₃ bound to a substituted Si", "what_changes": "the group that leaves", "about": "These values are gathered from the members' own records, and the series may have further members that aren't given here. A pair of members is compared in the methods that have both. The methods disagree on it if two put it in opposite orders, each by more than any stated margin, and it's otherwise too close to tell if one is within that margin. Signs are counted likewise. A percentage is null where the mean size is within the margin. Agreement between methods doesn't show that they're right.", "quantities": [{"quantity": "the free-energy barrier at 25 °C, in kJ/mol, as the largest rise from the separate reactants, their complex or an intermediate", "methods_and_checks": ["Each cluster is a free molecule, whose name gives the bond that breaks after a dash, or as atoms 1 and 2 of its SMILES, and one step's rate isn't a film's etch rate. The functionals' values are def2-TZVPD single points by PySCF 2.15.1, in SMD water unless another continuum is named, on B3LYP-D4's structures, which a learned potential proposed, and with B3LYP-D4's vibrations. Any CCSD(T) is Psi4 1.11's DLPNO, with MP2's correction to the basis limit and ωB97M-V's solvation. The separate reactants are the cluster alone, and the etchant with its waters, each at 1 mol/L but for water, which is pure. Every method's barrier is along the path whose top is the lowest found by ωB97M-V, though it may start from a minimum beside that path, and every method's highest free energy is on that same path, which needn't be the lowest by the other methods. These calculations missed their check against measurements. ωB97M-V's barriers are 13 kJ/mol (17%) off on average for molecules in water, and order 49 of 53 clearly different pairs rightly, but its differences are about as far off as the measured ones are large. Against films' etch rates it's 27 kJ/mol (30%) off for Si, Ge and their compounds, and 44 (54%) too low for metals' oxides. It orders only 24 of 35 clear pairs of films rightly, and wrongly makes nitride faster than silica in dilute HF, and Ge slower than Si in H₂O₂."], "members": [{"member": "SiF₃–SiH₃", "note": "Associative.", "ωB97M-V": 58.4, "PBE0-D3(BJ)": 63.3, "r²SCAN-D4": 52.2, "LC-ωPBE-D3(BJ)": 77.1, "CCSD(T)": 69.9, "ωB97M-V in C-PCM": 64.1}, {"member": "SiF₃–SiH₂OH", "note": "Associative.", "ωB97M-V": 49.4, "PBE0-D3(BJ)": 70.2, "r²SCAN-D4": 63.8, "LC-ωPBE-D3(BJ)": 77.6, "CCSD(T)": 53.5, "ωB97M-V in C-PCM": 51.3}, {"member": "SiF₃–Si(OH)₃", "note": "Associative.", "ωB97M-V": 48.9, "PBE0-D3(BJ)": 72.4, "r²SCAN-D4": 74.2, "LC-ωPBE-D3(BJ)": 81.1, "ωB97M-V in C-PCM": 48.8}, {"member": "SiF₃–SiH₂F", "note": "Associative.", "ωB97M-V": 55.0, "PBE0-D3(BJ)": 64.7, "r²SCAN-D4": 53.8, "LC-ωPBE-D3(BJ)": 72.1, "CCSD(T)": 65.5, "ωB97M-V in C-PCM": 60.2}, {"member": "SiF₃–SiF₃", "note": "Associative.", "ωB97M-V": 35.0, "PBE0-D3(BJ)": 46.2, "r²SCAN-D4": 50.2, "LC-ωPBE-D3(BJ)": 57.5, "ωB97M-V in C-PCM": 32.9}, {"member": "SiF₃–SiH₂CH₃", "note": "Associative.", "ωB97M-V": 86.5, "PBE0-D3(BJ)": 88.9, "r²SCAN-D4": 73.8, "LC-ωPBE-D3(BJ)": 103.0, "CCSD(T)": 100.0, "ωB97M-V in C-PCM": 88.6}, {"member": "SiF₃–SiH₂PH₂", "note": "Associative.", "ωB97M-V": 54.8, "PBE0-D3(BJ)": 58.4, "r²SCAN-D4": 48.8, "LC-ωPBE-D3(BJ)": 74.3, "CCSD(T)": 60.4, "ωB97M-V in C-PCM": 59.5}], "agreement": {"margin": 4.0, "all methods": {"on_each_member's_sign": {"agree": 7, "disagree": 0}, "on_each_pair's_order": {"agree": 7, "disagree": 6, "too_close_to_tell": 8}}, "PBE0-D3(BJ) against ωB97M-V": {"on_each_member's_sign": {"agree": 7, "disagree": 0}, "on_each_pair's_order": {"agree": 11, "disagree": 6, "too_close_to_tell": 4}, "mean_difference": 10.9, "mean_absolute_difference_as_percent_of_the_mean_size": 19.6, "mean_absolute_difference_in_changes_between_members_as_percent_of_their_mean_size": 58.1}, "r²SCAN-D4 against ωB97M-V": {"on_each_member's_sign": {"agree": 7, "disagree": 0}, "on_each_pair's_order": {"agree": 7, "disagree": 6, "too_close_to_tell": 8}, "mean_difference": 4.11, "mean_absolute_difference_as_percent_of_the_mean_size": 20.9, "mean_absolute_difference_in_changes_between_members_as_percent_of_their_mean_size": 98.9}, "LC-ωPBE-D3(BJ) against ωB97M-V": {"on_each_member's_sign": {"agree": 7, "disagree": 0}, "on_each_pair's_order": {"agree": 11, "disagree": 3, "too_close_to_tell": 7}, "mean_difference": 22.1, "mean_absolute_difference_as_percent_of_the_mean_size": 39.9, "mean_absolute_difference_in_changes_between_members_as_percent_of_their_mean_size": 40.8}, "ωB97M-V in C-PCM against ωB97M-V": {"on_each_member's_sign": {"agree": 7, "disagree": 0}, "on_each_pair's_order": {"agree": 17, "disagree": 0, "too_close_to_tell": 4}, "mean_difference": 2.49, "mean_absolute_difference_as_percent_of_the_mean_size": 5.6, "mean_absolute_difference_in_changes_between_members_as_percent_of_their_mean_size": 20.5}, "CCSD(T) against ωB97M-V": {"on_each_member's_sign": {"agree": 5, "disagree": 0}, "on_each_pair's_order": {"agree": 7, "disagree": 0, "too_close_to_tell": 3}, "mean_difference": 9.04, "mean_absolute_difference_as_percent_of_the_mean_size": 14.9, "mean_absolute_difference_in_changes_between_members_as_percent_of_their_mean_size": 31.7}}}, {"quantity": "the path's highest free energy above the separate reactants at 25 °C, in kJ/mol", "methods_and_checks": ["Each cluster is a free molecule, whose name gives the bond that breaks after a dash, or as atoms 1 and 2 of its SMILES, and one step's rate isn't a film's etch rate. The functionals' values are def2-TZVPD single points by PySCF 2.15.1, in SMD water unless another continuum is named, on B3LYP-D4's structures, which a learned potential proposed, and with B3LYP-D4's vibrations. Any CCSD(T) is Psi4 1.11's DLPNO, with MP2's correction to the basis limit and ωB97M-V's solvation. The separate reactants are the cluster alone, and the etchant with its waters, each at 1 mol/L but for water, which is pure. Every method's barrier is along the path whose top is the lowest found by ωB97M-V, though it may start from a minimum beside that path, and every method's highest free energy is on that same path, which needn't be the lowest by the other methods. These calculations missed their check against measurements. ωB97M-V's barriers are 13 kJ/mol (17%) off on average for molecules in water, and order 49 of 53 clearly different pairs rightly, but its differences are about as far off as the measured ones are large. Against films' etch rates it's 27 kJ/mol (30%) off for Si, Ge and their compounds, and 44 (54%) too low for metals' oxides. It orders only 24 of 35 clear pairs of films rightly, and wrongly makes nitride faster than silica in dilute HF, and Ge slower than Si in H₂O₂."], "members": [{"member": "SiF₃–SiH₃", "ωB97M-V": 53.0, "PBE0-D3(BJ)": 60.3, "r²SCAN-D4": 39.6, "LC-ωPBE-D3(BJ)": 77.1, "CCSD(T)": 69.9, "ωB97M-V in C-PCM": 57.6}, {"member": "SiF₃–SiH₂OH", "ωB97M-V": 32.5, "PBE0-D3(BJ)": 52.0, "r²SCAN-D4": 37.1, "LC-ωPBE-D3(BJ)": 65.3, "CCSD(T)": 45.8, "ωB97M-V in C-PCM": 28.9}, {"member": "SiF₃–Si(OH)₃", "ωB97M-V": 36.1, "PBE0-D3(BJ)": 58.5, "r²SCAN-D4": 48.1, "LC-ωPBE-D3(BJ)": 73.4, "ωB97M-V in C-PCM": 39.1}, {"member": "SiF₃–SiH₂F", "ωB97M-V": 37.4, "PBE0-D3(BJ)": 46.5, "r²SCAN-D4": 29.1, "LC-ωPBE-D3(BJ)": 60.0, "CCSD(T)": 55.3, "ωB97M-V in C-PCM": 41.0}, {"member": "SiF₃–SiF₃", "ωB97M-V": -12.2, "PBE0-D3(BJ)": -0.2, "r²SCAN-D4": -12.6, "LC-ωPBE-D3(BJ)": 0.6, "ωB97M-V in C-PCM": -17.6}, {"member": "SiF₃–SiH₂CH₃", "ωB97M-V": 83.1, "PBE0-D3(BJ)": 87.5, "r²SCAN-D4": 63.9, "LC-ωPBE-D3(BJ)": 103.0, "CCSD(T)": 100.0, "ωB97M-V in C-PCM": 84.6}, {"member": "SiF₃–SiH₂PH₂", "ωB97M-V": 47.1, "PBE0-D3(BJ)": 51.7, "r²SCAN-D4": 34.8, "LC-ωPBE-D3(BJ)": 70.1, "CCSD(T)": 60.4, "ωB97M-V in C-PCM": 50.8}], "agreement": {"margin": 4.0, "all methods": {"on_each_member's_sign": {"agree": 6, "disagree": 0, "too_close_to_tell": 1}, "on_each_pair's_order": {"agree": 14, "disagree": 3, "too_close_to_tell": 4}}, "PBE0-D3(BJ) against ωB97M-V": {"on_each_member's_sign": {"agree": 6, "disagree": 0, "too_close_to_tell": 1}, "on_each_pair's_order": {"agree": 15, "disagree": 2, "too_close_to_tell": 4}, "mean_difference": 11.3, "mean_absolute_difference_as_percent_of_the_mean_size": 26.3, "mean_absolute_difference_in_changes_between_members_as_percent_of_their_mean_size": 26.2}, "r²SCAN-D4 against ωB97M-V": {"on_each_member's_sign": {"agree": 7, "disagree": 0}, "on_each_pair's_order": {"agree": 14, "disagree": 3, "too_close_to_tell": 4}, "mean_difference": -5.29, "mean_absolute_difference_as_percent_of_the_mean_size": 23.3, "mean_absolute_difference_in_changes_between_members_as_percent_of_their_mean_size": 41.9}, "LC-ωPBE-D3(BJ) against ωB97M-V": {"on_each_member's_sign": {"agree": 6, "disagree": 0, "too_close_to_tell": 1}, "on_each_pair's_order": {"agree": 16, "disagree": 1, "too_close_to_tell": 4}, "mean_difference": 24.6, "mean_absolute_difference_as_percent_of_the_mean_size": 57.2, "mean_absolute_difference_in_changes_between_members_as_percent_of_their_mean_size": 29.8}, "ωB97M-V in C-PCM against ωB97M-V": {"on_each_member's_sign": {"agree": 7, "disagree": 0}, "on_each_pair's_order": {"agree": 19, "disagree": 0, "too_close_to_tell": 2}, "mean_difference": 1.06, "mean_absolute_difference_as_percent_of_the_mean_size": 8.4, "mean_absolute_difference_in_changes_between_members_as_percent_of_their_mean_size": 13.8}, "CCSD(T) against ωB97M-V": {"on_each_member's_sign": {"agree": 5, "disagree": 0}, "on_each_pair's_order": {"agree": 10, "disagree": 0}, "mean_difference": 15.7, "mean_absolute_difference_as_percent_of_the_mean_size": 30.9, "mean_absolute_difference_in_changes_between_members_as_percent_of_their_mean_size": 11.0}}}]}